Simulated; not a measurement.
{"series": "Single impacts of O at 5 eV on a rearranged form of amorphous Si₃N₄ with F and NH, along the normal", "what_changes": "the aim", "about": "These values are gathered from the members' own records, and the series may have further members that aren't given here. A pair of members is compared in the methods that have both. The methods disagree on it if two put it in opposite orders, each by more than any stated margin, and it's otherwise too close to tell if one is within that margin. Signs are counted likewise. A percentage is null where the mean size is within the margin. Agreement between methods doesn't show that they're right.", "quantities": [{"quantity": "the share of its energy that the projectile takes away, in %", "methods_and_checks": ["Each value is from one trajectory of a neutral atom into a slab at rest, by Born–Oppenheimer dynamics in VASP in the functional that is named. It hasn't been checked against measurements. The periodic cells are small, which can change what leaves and the damage. Such cells were tested against much larger ones with Ar, on a learned potential. Where either cell lost an atom off its top, both lost as many in about 70%. The counts of broken bonds differed by 28% of their mean. Bonds are judged by distance."], "members": [{"member": "a point 0.1 Å from the highest Si atom", "note": "In r²SCAN: The O stays, and once relaxed lies 0.1 Å above the host's top, bonded to 1 Si and 1 N (1.44 to 1.63 Å). Nothing leaves within 279 fs. Once relaxed, atoms of the slab that have moved by over 1 Å: none. The furthest move is 0.86 Å. Bonds between its remaining atoms that are broken: 1 Si–N. New ones: none. Its own record lists a doubt.", "r²SCAN": 0.0}, {"member": "point 1 of an evenly scattered sequence", "note": "In r²SCAN: The O stays, and once relaxed lies 0.2 Å above the host's top, bonded to 1 Si and 1 N (1.59 to 1.66 Å). Nothing leaves within 252 fs. Once relaxed, atoms of the slab that have moved by over 1 Å: 1 Si, 1 N and 2 H (the deepest began 1.4 Å beneath the host's top). The furthest move is 1.53 Å. Bonds between its remaining atoms that are broken: 1 Si–N. New ones: 1 Si–N (2.01 Å). Its own record lists a doubt.", "r²SCAN": 0.0}]}, {"quantity": "the projectile's greatest depth beneath the host's highest atom, in Å", "methods_and_checks": ["Each value is from one trajectory of a neutral atom into a slab at rest, by Born–Oppenheimer dynamics in VASP in the functional that is named. It hasn't been checked against measurements."], "members": [{"member": "a point 0.1 Å from the highest Si atom", "note": "Its own record lists a doubt.", "r²SCAN": 0.1}, {"member": "point 1 of an evenly scattered sequence", "note": "Its own record lists a doubt.", "r²SCAN": 0.18}]}, {"quantity": "the greatest kinetic energy of any of the slab's atoms, in eV", "methods_and_checks": ["Each value is from one trajectory of a neutral atom into a slab at rest, by Born–Oppenheimer dynamics in VASP in the functional that is named. It hasn't been checked against measurements."], "members": [{"member": "a point 0.1 Å from the highest Si atom", "note": "Its own record lists a doubt.", "r²SCAN": 1.75}, {"member": "point 1 of an evenly scattered sequence", "note": "Its own record lists a doubt.", "r²SCAN": 1.84}]}, {"quantity": "the potential energy at the step with the greatest force on the projectile, in eV", "methods_and_checks": ["Single points in VASP on structures from one r²SCAN trajectory for each member, counted from the slab at rest and the projectile far away. All the methods share those structures, and what an impact leaves is partly chance, so their agreement doesn't make a jump between members a trend. No such energy has been checked against a measurement."], "members": [{"member": "a point 0.1 Å from the highest Si atom", "note": "Its own record lists a doubt.", "r²SCAN": 2.13, "r²SCAN+rVV10": 2.0, "PBEsol": 0.99, "RPBE": 2.34}, {"member": "point 1 of an evenly scattered sequence", "note": "Its own record lists a doubt.", "r²SCAN": 1.36, "r²SCAN+rVV10": 1.26, "PBEsol": 0.61, "RPBE": 1.78}], "agreement": {"margin": 0.2, "all methods": {"on_each_member's_sign": {"agree": 2, "disagree": 0}, "on_each_pair's_order": {"agree": 1, "disagree": 0}}, "r²SCAN+rVV10 against r²SCAN": {"on_each_member's_sign": {"agree": 2, "disagree": 0}, "on_each_pair's_order": {"agree": 1, "disagree": 0}, "mean_difference": -0.115, "mean_absolute_difference_as_percent_of_the_mean_size": 6.6, "mean_absolute_difference_in_changes_between_members_as_percent_of_their_mean_size": 3.9}, "PBEsol against r²SCAN": {"on_each_member's_sign": {"agree": 2, "disagree": 0}, "on_each_pair's_order": {"agree": 1, "disagree": 0}, "mean_difference": -0.945, "mean_absolute_difference_as_percent_of_the_mean_size": 54.2, "mean_absolute_difference_in_changes_between_members_as_percent_of_their_mean_size": 50.6}, "RPBE against r²SCAN": {"on_each_member's_sign": {"agree": 2, "disagree": 0}, "on_each_pair's_order": {"agree": 1, "disagree": 0}, "mean_difference": 0.315, "mean_absolute_difference_as_percent_of_the_mean_size": 18.1, "mean_absolute_difference_in_changes_between_members_as_percent_of_their_mean_size": 27.3}}}, {"quantity": "the lasting energy of the relaxed slab and of all that left it, in eV", "methods_and_checks": ["Single points in VASP on structures from one r²SCAN trajectory for each member, counted from the slab at rest and the projectile far away. All the methods share those structures, and what an impact leaves is partly chance, so their agreement doesn't make a jump between members a trend. No such energy has been checked against a measurement. The periodic cells are small, which can change what leaves and the damage. Such cells were tested against much larger ones with Ar, on a learned potential. Where either cell lost an atom off its top, both lost as many in about 70%. The counts of broken bonds differed by 28% of their mean. Bonds are judged by distance."], "members": [{"member": "a point 0.1 Å from the highest Si atom", "note": "Its own record lists a doubt.", "r²SCAN": -2.79, "r²SCAN+rVV10": -2.87, "PBEsol": -3.47, "RPBE": -2.51}, {"member": "point 1 of an evenly scattered sequence", "note": "Its own record lists a doubt.", "r²SCAN": -1.04, "r²SCAN+rVV10": -1.13, "PBEsol": -1.87, "RPBE": -1.23}], "agreement": {"margin": 0.3, "all methods": {"on_each_member's_sign": {"agree": 2, "disagree": 0}, "on_each_pair's_order": {"agree": 1, "disagree": 0}}, "r²SCAN+rVV10 against r²SCAN": {"on_each_member's_sign": {"agree": 2, "disagree": 0}, "on_each_pair's_order": {"agree": 1, "disagree": 0}, "mean_difference": -0.085, "mean_absolute_difference_as_percent_of_the_mean_size": 4.4, "mean_absolute_difference_in_changes_between_members_as_percent_of_their_mean_size": 0.6}, "PBEsol against r²SCAN": {"on_each_member's_sign": {"agree": 2, "disagree": 0}, "on_each_pair's_order": {"agree": 1, "disagree": 0}, "mean_difference": -0.755, "mean_absolute_difference_as_percent_of_the_mean_size": 39.4, "mean_absolute_difference_in_changes_between_members_as_percent_of_their_mean_size": 8.6}, "RPBE against r²SCAN": {"on_each_member's_sign": {"agree": 2, "disagree": 0}, "on_each_pair's_order": {"agree": 1, "disagree": 0}, "mean_difference": 0.045, "mean_absolute_difference_as_percent_of_the_mean_size": 12.3, "mean_absolute_difference_in_changes_between_members_as_percent_of_their_mean_size": 26.9}}}]}